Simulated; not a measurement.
{"series": "Pairs of a vacancy of O with a defect on a site of Sc in bixbyite Sc2O3, at the charge +1", "what_changes": "the partner", "about": "These values are gathered from the members' own records, and the series may have further members that aren't given here. A pair of members is compared in the methods that have both. The methods disagree on it if two put it in opposite orders, each by more than any stated margin, and it's otherwise too close to tell if one is within that margin. Signs are counted likewise. A percentage is null where the mean size is within the margin. Agreement between methods doesn't show that they're right.", "quantities": [{"quantity": "the relaxation volume with the Fermi level tied to the conduction band's edge, in Å³", "methods_and_checks": ["Plane-wave PAW DFT, from supercells' stresses, with each method on its own lattice. Against measurements, and as a share of their mean size, HSE06 missed the volumes of 12 dopants in Si, Ge, GaAs and diamond by 20% on average, the pressure shifts of 16 levels in Si, Ge, GaAs and InP by 19%, and the traceless dipoles of 6 defects in Si and diamond by 26%, with every clear sign right. Most of those levels' shifts are largely the band's own. No other host was checked, and so no oxide or nitride."], "members": [{"member": "Al on a site of Sc", "HSE06": -5.8, "DD-r²SCAN": -6.0, "r²SCAN": -5.7}, {"member": "Mg on a site of Sc", "HSE06": 1.1, "DD-r²SCAN": 0.9, "r²SCAN": 1.1}, {"member": "Zr on a site of Sc", "HSE06": 2.8, "DD-r²SCAN": 2.9, "r²SCAN": 3.2}], "agreement": {"margin": 0.7, "all methods": {"on_each_member's_sign": {"agree": 3, "disagree": 0}, "on_each_pair's_order": {"agree": 3, "disagree": 0}}, "DD-r²SCAN against HSE06": {"on_each_member's_sign": {"agree": 3, "disagree": 0}, "on_each_pair's_order": {"agree": 3, "disagree": 0}, "mean_difference": -0.1, "mean_absolute_difference_as_percent_of_the_mean_size": 5.2, "mean_absolute_difference_in_changes_between_members_as_percent_of_their_mean_size": 3.5}, "r²SCAN against HSE06": {"on_each_member's_sign": {"agree": 3, "disagree": 0}, "on_each_pair's_order": {"agree": 3, "disagree": 0}, "mean_difference": 0.167, "mean_absolute_difference_as_percent_of_the_mean_size": 5.2, "mean_absolute_difference_in_changes_between_members_as_percent_of_their_mean_size": 4.7}}}]}